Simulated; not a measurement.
{"material": "Pnnm NiSb₂(010) on Pmc2₁ AlGaN₂(010) [wurtzite (10-10)]", "family": "metals on semiconductors and insulators", "design": {"substrate": "AlGaN2", "film": "NiSb2", "fit": 1}, "method": "One abrupt interface between two stoichiometric slabs in vacuum, at 0 K, with the film strained to the substrate. Indices are on the axes of each space group's standard setting. Each crystal was relaxed beforehand in r²SCAN+rVV10 in VASP. The learned potential PET-MAD ranked its faces and endings, and with D3 chose the arrangement, and but for magnetic metals and some other magnets set the film's thinning and inner displacements and each slab's far face, which DFT holds as they are. r²SCAN+rVV10 in our DFT code (PAW, 480 eV, dipole correction) relaxed up to 6 Å on each side of the interface, and the same atoms of each slab alone, for up to three pairs of endings. The values are those of the pair with the highest work of separation less the cost of its two cuts, which is the potential's less what the bare slabs gain in DFT. Band edges are those of the unstrained bulk crystals in HSE06, plus any spin–orbit shift from r²SCAN in VASP, lined up by the atoms' potentials in each slab's middle, and followed to the interface along any field there.", "check_against_measurements": {"summary": "The barriers were compared with published measurements on 249 pairs, whatever face was measured and with a pair's two barriers related by its measured gap, and were 0.45 eV off for electrons and 0.53 for holes (root mean square), with the largest misses on wide gaps. Their differences between two substrates under one metal beat predicting none, though for electrons only narrowly without the gaps of over 5 eV, but those between two metals on one substrate didn't: they were 0.44 eV off against 0.38, though 70% of those measured at 0.2 eV or more had the right sign. The works were compared with those of 62 pairs, mostly from liquid drops on ceramics or glass and then raised by 28% (the median by which the solid metals' calculated surface energies exceed their liquids' measured surface tensions), and were 0.76 J/m² too high on average, most of all on nitrides, SiC and diamond, and their differences were worse than predicting none (1.04 against 0.54 J/m²). The dipole is unchecked. Where two metals' barriers were calculated to differ by 0.65 eV or more, the measured difference was typically a third of that, so a ranking of metals is the calculation's, and may not hold in real contacts. The 25 electron barriers that were calculated at 0.6 eV or less, with 1.5 eV or more for holes, were 0.5 eV too low on average. About a fifth of the library was added after this comparison: most of its magnets, ordered alloys and semimetals, every crystal of over 24 atoms, and those with Pr, Nd or a noble gas. Eleven electron barriers with those metals, seven of them Cr's, were then 0.77 eV off, or 0.43 without Cr on BN, which was 2.2 eV too low. Three more were stopped unfinished.", "properties": {"electron barrier": {"bar": "missed, with an error in a change of substrate of 0.63 eV, against a bar of 0.40 and 1.31 for predicting no change", "least_change_taken_as_resolved": "0.65 eV"}, "hole barrier": {"bar": "missed, with an error in a change of substrate of 0.80 eV, against a bar of 0.40 and 1.71 for predicting no change", "least_change_taken_as_resolved": "0.8 eV"}}, "failed": {"a barrier's change between two metals on one substrate": "an error of 0.44 eV, against a bar of 0.40 and 0.38 for predicting no change", "work of separation": "an error in a change of 1.04 J/m², against a bar of 0.45 and 0.54 for predicting no change"}}, "known_limit": "Against measurements of liquid metals on crystals with a gap, this method's works of separation did worse than predicting no change. They are those of ideal, clean faces, and can be many times the measured ones, above all on diamond, SiC and nitrides.", "warnings": ["Under this face, AlGaN₂'s ordered cell has planes with unlike shares of Ga and Al, where a random alloy's are alike. So its bare levels and the values belong to this ordering and ending, and needn't be the alloy's.", "AlGaN₂ is a small ordered cell, which stands for a crystal whose mixed atoms are usually disordered. Its gap and band edges may differ from a random one's by a few tenths of an eV.", "Nothing tests how far the two crystals would react in time, or whether this interface could be grown. Other faces, endings or oxygen contents can give very different values."], "substrate": {"formula": "AlGaN2", "space_group": "Pmc2_1", "lattice_lengths_A": [3.141, 5.435, 5.088], "face": "(010)", "cells_in_the_ending": 1, "outer_planes_before_relaxing": "GaN, AlN at 0.9 Å, AlN at 2.7 Å", "on_the_relaxed_bare_face": "each element's outermost atom lies at a depth of 0.0 Å for N, 0.2 Å for Ga and 0.8 Å for Al", "hse06_gap_eV": 4.39, "r2scan_rvv10_gap_without_spin_orbit_coupling_eV": 3.55, "spin_orbit_coupling_included": true, "bare_ionisation_energy_eV": 6.84, "bare_electron_affinity_eV": 2.45}, "film": {"formula": "NiSb2", "space_group": "Pnnm", "lattice_lengths_A": [5.172, 6.294, 3.848], "face": "(010)", "cells_in_the_ending": 1, "outer_planes_before_relaxing": "Sb, Ni at 0.9 Å, Sb at 1.8 Å", "on_the_relaxed_bare_face": "each element's outermost atom lies at a depth of 0.0 Å for Sb and 1.0 Å for Ni", "note": "The lattice lengths are the unstrained crystal's, and the bare levels the strained film's.", "bare_work_function_eV": 4.69}, "fit": "4 cells of NiSb₂(010) on 5 of AlGaN₂(010), with [100] along [001], in 79.9 Å² and 208 atoms; the film is strained by +2.1% and −1.6% in the plane and +0.2% along its normal", "values": {"electron_barrier_eV": 2.03, "hole_barrier_eV": 2.36, "work_of_separation_J_per_m2": 1.33, "shortest_distance_across_A": 2.17, "interface_dipole_eV": 0.2}, "standard_errors": {}, "definitions": {"electron_barrier_eV": "The substrate's conduction edge less the Fermi level.", "hole_barrier_eV": "The Fermi level less the substrate's valence edge.", "work_of_separation_J_per_m2": "The energy to part the interface into two relaxed slabs, with the film still strained.", "shortest_distance_across_A": "The shortest distance between an atom of the substrate and one of the film.", "interface_dipole_eV": "How far joining raises the film's levels against the substrate's, from where a common vacuum level puts them."}, "search": ["the learned potential PET-MAD, with D3's dispersion, relaxed 32 placings, and has a work of separation of 1.38 J/m² for this one", "AlGaN₂ ends, before relaxing and in one cell of its face, in GaN, AlN at 0.9 Å, AlN at 2.7 Å", "NiSb₂ ends, before relaxing and in one cell of its face, in Sb, Ni at 0.9 Å, Sb at 1.8 Å", "AlGaN₂'s indices are on its ordered cell's axes, and its (010) is the (10-10) face of its parent wurtzite"], "other_endings": [], "bonding": "shortest distance across 2.17 Å (Sb–N, the film's atom first); contacts within 1.17 times their covalent radii and 0.7 Å of both atoms' shortest: Sb–N 5.0 per nm² at 2.17–2.23 Å, Ni–Ga 3.8 per nm² at 2.53–2.65 Å, Sb–Ga 2.5 per nm² at 2.86 Å, Sb–Al 2.5 per nm² at 2.87 Å", "structure": {"cell_A": [[0.0, 5.088, 0.0], [-15.707, 0.0, 0.0], [0.0, 0.0, 46.08]], "symbols": "Ga N Al N N Al N Ga Ga N Al N N Al N Ga Ga N Al N N Al N Ga Ga N Al N N Al N Ga Ga N Al N N Al N Ga Ga N Al N N Al N Ga Ga N Al N N Al N Ga Ga N Al N N Al N Ga Ga N Al N N Al N Ga Ga N Al N N Al N Ga Ga N Al N N Al N Ga Ga N Al N N Al N Ga Ga N Al N N Al N Ga Ga N Al N N Al N Ga Ga N Al N N Al N Ga Ga N Al N N Al N Ga Ga N Al N N Al N Ga Ga N Al N N Al N Ga Ga N Al N N Al N Ga Ga N Al N N Al N Ga Sb Ni Sb Sb Ni Sb Sb Ni Sb Sb Ni Sb Sb Ni Sb Sb Ni Sb Sb Ni Sb Sb Ni Sb Sb Ni Sb Sb Ni Sb Sb Ni Sb Sb Ni Sb Sb Ni Sb Sb Ni Sb Sb Ni Sb Sb Ni Sb", "substrate_atoms": 160, "positions_from_the_learned_potential_A": [[-12.57, 0.17, 6.88], [-12.57, 1.96, 6.67], [-10.99, 2.53, 7.43], [-10.99, 4.42, 7.54], [-11.0, 1.89, 9.27], [-11.0, 0.01, 9.36], [-12.57, 4.5, 10.18], [-12.57, 2.53, 10.2], [-12.57, 0.0, 12.04], [-12.57, 1.96, 12.07], [-11.0, 2.54, 12.94], [-11.0, 4.43, 12.98], [-11.0, 1.89, 14.71], [-11.0, 0.0, 14.74], [-12.57, 4.51, 15.62], [-12.57, 2.55, 15.64], [-12.57, 0.0, 17.48], [-12.57, 1.96, 17.5], [-11.0, 2.54, 18.38], [-11.0, 4.43, 18.41], [-11.0, 1.89, 20.14], [-11.0, 0.0, 20.18], [-12.57, 4.51, 21.05], [-12.57, 2.55, 21.08], [-12.57, 0.01, 22.88], [-12.57, 1.96, 22.95], [-11.0, 2.54, 23.82], [-11.0, 4.43, 23.78], [-11.02, 1.87, 25.61], [-10.93, 5.06, 25.52], [-12.47, 4.5, 26.48], [-12.58, 2.55, 26.62], [-9.42, 0.17, 6.88], [-9.42, 1.96, 6.67], [-7.85, 2.53, 7.43], [-7.85, 4.42, 7.54], [-7.85, 1.89, 9.27], [-7.85, 0.01, 9.36], [-9.42, 4.5, 10.18], [-9.42, 2.53, 10.2], [-9.42, 0.0, 12.04], [-9.42, 1.96, 12.07], [-7.85, 2.54, 12.94], [-7.85, 4.43, 12.98], [-7.85, 1.89, 14.71], [-7.85, 0.0, 14.74], [-9.42, 4.51, 15.62], [-9.42, 2.55, 15.64], [-9.42, 0.0, 17.48], [-9.42, 1.96, 17.5], [-7.85, 2.54, 18.38], [-7.85, 4.43, 18.41], [-7.85, 1.89, 20.14], [-7.85, 0.0, 20.18], [-9.42, 4.51, 21.05], [-9.42, 2.55, 21.08], [-9.42, 5.09, 22.88], [-9.42, 1.95, 22.95], [-7.85, 2.54, 23.82], [-7.84, 4.43, 23.78], [-7.83, 1.87, 25.6], [-7.92, 5.06, 25.52], [-9.42, 4.43, 26.35], [-9.43, 2.55, 26.59], [-6.28, 0.17, 6.88], [-6.28, 1.96, 6.67], [-4.71, 2.53, 7.43], [-4.71, 4.42, 7.54], [-4.71, 1.89, 9.27], [-4.71, 0.01, 9.36], [-6.28, 4.5, 10.18], [-6.28, 2.53, 10.2], [-6.28, 0.0, 12.04], [-6.28, 1.96, 12.07], [-4.71, 2.54, 12.94], [-4.71, 4.43, 12.98], [-4.71, 1.89, 14.71], [-4.71, 0.0, 14.74], [-6.28, 4.51, 15.62], [-6.28, 2.55, 15.64], [-6.28, 0.0, 17.48], [-6.28, 1.96, 17.5], [-4.71, 2.54, 18.38], [-4.71, 4.43, 18.41], [-4.71, 1.89, 20.14], [-4.71, 0.0, 20.18], [-6.28, 4.51, 21.05], [-6.28, 2.55, 21.08], [-6.28, 0.01, 22.88], [-6.28, 1.96, 22.95], [-4.72, 2.56, 23.81], [-4.72, 4.45, 23.86], [-4.7, 1.92, 25.61], [-4.79, 0.02, 25.61], [-6.39, 4.5, 26.48], [-6.27, 2.55, 26.61], [-3.14, 0.17, 6.88], [-3.14, 1.96, 6.67], [-1.57, 2.53, 7.43], [-1.57, 4.42, 7.54], [-1.57, 1.89, 9.27], [-1.57, 0.01, 9.36], [-3.14, 4.5, 10.18], [-3.14, 2.53, 10.2], [-3.14, 0.0, 12.04], [-3.14, 1.96, 12.07], [-1.57, 2.54, 12.94], [-1.57, 4.43, 12.98], [-1.57, 1.89, 14.71], [-1.57, 0.0, 14.74], [-3.14, 4.51, 15.62], [-3.14, 2.55, 15.64], [-3.14, 0.0, 17.48], [-3.14, 1.96, 17.5], [-1.57, 2.54, 18.38], [-1.57, 4.43, 18.41], [-1.57, 1.89, 20.14], [-1.57, 0.0, 20.18], [-3.14, 4.51, 21.05], [-3.14, 2.55, 21.08], [-3.15, 0.01, 22.9], [-3.15, 1.97, 22.94], [-1.57, 2.56, 23.77], [-1.57, 4.45, 23.85], [-1.57, 1.92, 25.55], [-1.57, 0.03, 25.6], [-3.18, 4.52, 26.46], [-3.1, 2.58, 26.52], [-0.0, 0.17, 6.88], [-15.71, 1.96, 6.67], [-14.14, 2.53, 7.43], [-14.14, 4.42, 7.54], [-14.14, 1.89, 9.27], [-14.14, 0.01, 9.36], [-0.0, 4.5, 10.18], [-0.0, 2.53, 10.2], [0.0, 0.0, 12.04], [0.0, 1.96, 12.07], [-14.14, 2.54, 12.94], [-14.14, 4.43, 12.98], [-14.14, 1.89, 14.71], [-14.14, 0.0, 14.74], [0.0, 4.51, 15.62], [0.0, 2.55, 15.64], [0.0, 0.0, 17.48], [0.0, 1.96, 17.5], [-14.14, 2.54, 18.38], [-14.14, 4.43, 18.41], [-14.14, 1.89, 20.14], [-14.14, 0.0, 20.18], [0.0, 4.51, 21.05], [0.0, 2.55, 21.08], [-15.7, 0.01, 22.9], [-15.7, 1.97, 22.94], [-14.13, 2.56, 23.81], [-14.12, 4.45, 23.86], [-14.15, 1.92, 25.61], [-14.06, 0.02, 25.61], [-15.67, 4.52, 26.46], [-0.04, 2.58, 26.52], [-1.58, 3.2, 39.41], [-3.55, 4.34, 38.32], [-1.58, 0.78, 37.78], [-3.54, 3.14, 36.19], [-1.58, 1.74, 35.34], [-3.54, 0.33, 34.46], [-1.58, 2.92, 33.11], [-3.54, 4.31, 32.2], [-1.58, 0.67, 31.35], [-3.56, 3.15, 29.96], [-1.58, 1.85, 29.02], [-3.47, 0.41, 28.36], [-5.51, 3.2, 39.41], [-7.47, 4.34, 38.32], [-5.51, 0.78, 37.78], [-7.47, 3.14, 36.19], [-5.51, 1.74, 35.34], [-7.47, 0.33, 34.46], [-5.51, 2.88, 33.09], [-7.48, 4.26, 32.18], [-5.53, 0.61, 31.35], [-7.5, 3.07, 29.9], [-5.52, 1.76, 29.07], [-7.3, 0.29, 28.28], [-9.44, 3.2, 39.41], [-11.4, 4.34, 38.32], [-9.43, 0.78, 37.78], [-11.4, 3.14, 36.19], [-9.44, 1.74, 35.34], [-11.4, 0.33, 34.46], [-9.43, 2.84, 33.06], [-11.39, 4.26, 32.18], [-9.44, 0.55, 31.29], [-11.36, 3.07, 29.9], [-9.43, 1.66, 28.98], [-11.57, 0.3, 28.29], [-13.36, 3.2, 39.41], [-15.33, 4.34, 38.32], [-13.36, 0.78, 37.78], [-15.33, 3.14, 36.19], [-13.36, 1.74, 35.34], [-15.32, 0.33, 34.46], [-13.36, 2.89, 33.09], [-15.33, 4.31, 32.2], [-13.34, 0.61, 31.35], [-15.31, 3.15, 29.96], [-13.35, 1.76, 29.07], [-15.39, 0.41, 28.36]], "relaxed_positions_A": [[-12.57, 0.17, 6.88], [-12.57, 1.96, 6.67], [-10.99, 2.53, 7.43], [-10.99, 4.42, 7.54], [-11.0, 1.89, 9.27], [-11.0, 0.01, 9.36], [-12.57, 4.5, 10.18], [-12.57, 2.53, 10.2], [-12.57, 0.0, 12.04], [-12.57, 1.96, 12.07], [-11.0, 2.54, 12.94], [-11.0, 4.43, 12.98], [-11.0, 1.89, 14.71], [-11.0, 0.0, 14.74], [-12.57, 4.51, 15.62], [-12.57, 2.55, 15.64], [-12.57, 0.0, 17.48], [-12.57, 1.96, 17.5], [-11.0, 2.54, 18.38], [-11.0, 4.43, 18.41], [-11.0, 1.89, 20.14], [-11.0, 0.0, 20.18], [-12.57, 4.51, 21.05], [-12.57, 2.55, 21.08], [-12.57, 0.01, 22.89], [-12.57, 1.96, 22.94], [-11.0, 2.53, 23.84], [-11.01, 4.42, 23.77], [-11.03, 1.85, 25.61], [-10.93, 5.03, 25.53], [-12.47, 4.48, 26.48], [-12.6, 2.52, 26.65], [-9.42, 0.17, 6.88], [-9.42, 1.96, 6.67], [-7.85, 2.53, 7.43], [-7.85, 4.42, 7.54], [-7.85, 1.89, 9.27], [-7.85, 0.01, 9.36], [-9.42, 4.5, 10.18], [-9.42, 2.53, 10.2], [-9.42, 0.0, 12.04], [-9.42, 1.96, 12.07], [-7.85, 2.54, 12.94], [-7.85, 4.43, 12.98], [-7.85, 1.89, 14.71], [-7.85, 0.0, 14.74], [-9.42, 4.51, 15.62], [-9.42, 2.55, 15.64], [-9.42, 0.0, 17.48], [-9.42, 1.96, 17.5], [-7.85, 2.54, 18.38], [-7.85, 4.43, 18.41], [-7.85, 1.89, 20.14], [-7.85, 0.0, 20.18], [-9.42, 4.51, 21.05], [-9.42, 2.55, 21.08], [-9.42, 5.08, 22.89], [-9.42, 1.95, 22.95], [-7.85, 2.53, 23.84], [-7.84, 4.42, 23.77], [-7.82, 1.84, 25.61], [-7.92, 5.03, 25.52], [-9.42, 4.37, 26.32], [-9.42, 2.5, 26.61], [-6.28, 0.17, 6.88], [-6.28, 1.96, 6.67], [-4.71, 2.53, 7.43], [-4.71, 4.42, 7.54], [-4.71, 1.89, 9.27], [-4.71, 0.01, 9.36], [-6.28, 4.5, 10.18], [-6.28, 2.53, 10.2], [-6.28, 0.0, 12.04], [-6.28, 1.96, 12.07], [-4.71, 2.54, 12.94], [-4.71, 4.43, 12.98], [-4.71, 1.89, 14.71], [-4.71, 0.0, 14.74], [-6.28, 4.51, 15.62], [-6.28, 2.55, 15.64], [-6.28, 0.0, 17.48], [-6.28, 1.96, 17.5], [-4.71, 2.54, 18.38], [-4.71, 4.43, 18.41], [-4.71, 1.89, 20.14], [-4.71, 0.0, 20.18], [-6.28, 4.51, 21.05], [-6.28, 2.55, 21.08], [-6.28, 0.01, 22.89], [-6.28, 1.96, 22.94], [-4.72, 2.55, 23.82], [-4.72, 4.45, 23.86], [-4.69, 1.91, 25.61], [-4.79, 0.01, 25.63], [-6.38, 4.48, 26.48], [-6.25, 2.52, 26.65], [-3.14, 0.17, 6.88], [-3.14, 1.96, 6.67], [-1.57, 2.53, 7.43], [-1.57, 4.42, 7.54], [-1.57, 1.89, 9.27], [-1.57, 0.01, 9.36], [-3.14, 4.5, 10.18], [-3.14, 2.53, 10.2], [-3.14, 0.0, 12.04], [-3.14, 1.96, 12.07], [-1.57, 2.54, 12.94], [-1.57, 4.43, 12.98], [-1.57, 1.89, 14.71], [-1.57, 0.0, 14.74], [-3.14, 4.51, 15.62], [-3.14, 2.55, 15.64], [-3.14, 0.0, 17.48], [-3.14, 1.96, 17.5], [-1.57, 2.54, 18.38], [-1.57, 4.43, 18.41], [-1.57, 1.89, 20.14], [-1.57, 0.0, 20.18], [-3.14, 4.51, 21.05], [-3.14, 2.55, 21.08], [-3.15, 0.01, 22.91], [-3.15, 1.97, 22.94], [-1.57, 2.56, 23.78], [-1.57, 4.45, 23.85], [-1.57, 1.91, 25.54], [-1.57, 0.02, 25.61], [-3.18, 4.51, 26.47], [-3.1, 2.57, 26.54], [-0.0, 0.17, 6.88], [-15.71, 1.96, 6.67], [-14.14, 2.53, 7.43], [-14.14, 4.42, 7.54], [-14.14, 1.89, 9.27], [-14.14, 0.01, 9.36], [-0.0, 4.5, 10.18], [-0.0, 2.53, 10.2], [0.0, 0.0, 12.04], [0.0, 1.96, 12.07], [-14.14, 2.54, 12.94], [-14.14, 4.43, 12.98], [-14.14, 1.89, 14.71], [-14.14, 0.0, 14.74], [0.0, 4.51, 15.62], [0.0, 2.55, 15.64], [0.0, 0.0, 17.48], [0.0, 1.96, 17.5], [-14.14, 2.54, 18.38], [-14.14, 4.43, 18.41], [-14.14, 1.89, 20.14], [-14.14, 0.0, 20.18], [0.0, 4.51, 21.05], [0.0, 2.55, 21.08], [-15.7, 0.01, 22.91], [-15.7, 1.97, 22.94], [-14.13, 2.55, 23.82], [-14.13, 4.45, 23.86], [-14.16, 1.91, 25.6], [-14.06, 0.01, 25.63], [-15.67, 4.51, 26.46], [-0.04, 2.57, 26.54], [-1.58, 3.21, 39.43], [-3.54, 4.35, 38.34], [-1.58, 0.79, 37.8], [-3.54, 3.15, 36.21], [-1.58, 1.75, 35.36], [-3.54, 0.35, 34.49], [-1.58, 2.92, 33.12], [-3.54, 4.31, 32.22], [-1.58, 0.65, 31.37], [-3.56, 3.16, 29.97], [-1.58, 1.84, 29.03], [-3.47, 0.41, 28.38], [-5.51, 3.21, 39.43], [-7.47, 4.35, 38.34], [-5.5, 0.79, 37.8], [-7.47, 3.15, 36.21], [-5.51, 1.75, 35.36], [-7.47, 0.35, 34.49], [-5.5, 2.88, 33.1], [-7.47, 4.26, 32.22], [-5.54, 0.6, 31.36], [-7.51, 3.04, 29.93], [-5.51, 1.74, 29.07], [-7.3, 0.28, 28.3], [-9.43, 3.21, 39.43], [-11.4, 4.35, 38.34], [-9.43, 0.79, 37.8], [-11.4, 3.15, 36.21], [-9.43, 1.75, 35.36], [-11.39, 0.35, 34.49], [-9.43, 2.85, 33.08], [-11.39, 4.26, 32.22], [-9.43, 0.55, 31.32], [-11.35, 3.04, 29.93], [-9.43, 1.62, 28.99], [-11.56, 0.28, 28.31], [-13.36, 3.21, 39.43], [-15.32, 4.35, 38.34], [-13.36, 0.79, 37.8], [-15.32, 3.15, 36.21], [-13.36, 1.75, 35.36], [-15.32, 0.35, 34.49], [-13.36, 2.88, 33.1], [-15.32, 4.31, 32.22], [-13.33, 0.6, 31.36], [-15.3, 3.16, 29.97], [-13.35, 1.74, 29.07], [-15.39, 0.41, 28.38]], "largest_force_eV_per_A": 0.038}, "run_times": ["structure search with the learned potential PET-MAD and D3 (208 atoms): 372 s on 16 vCPUs (AMD EPYC).", "r²SCAN+rVV10 potentials and edges of a bulk crystal in our DFT code (8 atoms): 5 s on 16 vCPUs (AMD EPYC).", "HSE06 band edges of a bulk crystal in our DFT code (8 atoms): 7 s on 16 vCPUs (AMD EPYC).", "r²SCAN+rVV10 relaxation of a slab in our DFT code, 3 runs (48 to 208 atoms): 70 to 1,220 s each on 16 vCPUs (AMD EPYC, Intel Xeon).", "r²SCAN+rVV10 single point of a slab in our DFT code, 3 runs (48 to 208 atoms): 39 to 472 s each on 16 vCPUs (AMD EPYC, Intel Xeon)."]}